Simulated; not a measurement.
{"formula": "Cs2Cr2O7", "space_group": "C2/c", "property": "Bader charges", "method": {"name": "r²SCAN, with Bader's analysis of the density", "program": "our DFT code", "known_error": "In our tests on over 100 crystals, our DFT code's and VASP's mean charges of an element differed by 0.01 e in the median, and by about 0.3 e at most, in perchlorates, where our DFT code's match a calculation with all the electrons."}, "notes": ["Sites are numbered by element in the order of the structure's list, and are given only where an element's atoms differ by 0.05 e or more.", "A Bader charge is not an oxidation state: in a salt it's usually smaller, and in an alloy it also counts how the atoms share the space.", "Our own script averages the atoms' charges, and gives any maximum of the density on a bond between two like atoms of a non-metal or metalloid to those atoms.", "The remaining notes are on the crystal's structure and ground state.", "In a chromate or an alkali metal's vanadate, the gap in r²SCAN can be too wide, as four were by 15 to 23% in our tests."], "structure": {"cell": {"a": 13.818, "b": 7.901, "c": 8.075, "beta": 91.06}, "sites": [["Cs", "8f", 0.1453, 0.1469, 0.3397], ["Cr", "8f", 0.0983, 0.3301, 0.8486], ["O", "4e", 0, 0.5636, 0.25], ["O", "8f", 0.0584, 0.2063, 0.9905], ["O", "8f", 0.1519, 0.2161, 0.7125], ["O", "8f", 0.1727, 0.467, 0.9242]], "relaxed_in": "r²SCAN", "starting_structure": "a guess, made by putting other elements into another crystal's structure, and relaxing or resizing it with learned potentials"}, "values": {"mean_charges_e": {"Cs": 0.92, "Cr": 2.17, "O": -0.89}, "charges_of_unlike_sites_e": {"O1": -1.01, "O2": -0.87, "O3": -0.88, "O4": -0.84}, "mean_basin_volumes_Å3": {"Cs": 35.7, "Cr": 7.5, "O": 19.1}}, "ground_state": {"method": "r²SCAN", "program": "our DFT code", "energy_above_hull_meV_per_atom": 0, "magnetic_order": "none"}, "run_times": {"this_property": ["Our DFT code, r²SCAN single point with Bader charges (22 atoms, 90 k-points): 21 s on 16 vCPUs (Intel Xeon)."]}}